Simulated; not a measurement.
{"property": "nucleation of a metal on a surface: a small cluster, flat against heaped", "metal": "Sn", "atoms": 3, "substrate": "Si(111), with one H on each top Si atom", "series": ["Sn clusters on Si(111), with one H on each top Si atom, by the number of atoms", "Clusters of 3 atoms on Si(111), with one H on each top Si atom, by the metal", "Clusters of 3 Sn atoms, by the substrate"], "slab": "The slab was cut from the bulk crystal, with 3 bilayers and an H-capped back. The lowest bilayer and its H are held. Its cell has 72 atoms.", "method": "Plane-wave PAW DFT, with a dipole correction, a 2×2 k-mesh and 0.03 eV of Gaussian smearing, from which the energies are extrapolated to none. r²SCAN+rVV10 (cutoff 510 eV) chose the structures. PBEsol (510 eV) and rev-vdW-DF2 (510 eV) relaxed those again wherever they give a value, with no wider search. All are on r²SCAN+rVV10's lattice. In the DFT code each final energy had a search for lower electronic states with collinear spins, which doesn't try every magnetic order. There is no spin–orbit, zero-point or thermal term, and no vibrations were calculated. The free atom is in each method's lowest state, which needn't be the real atom's.", "search": "The learned potentials PET-MAD-S v1.6.0 and PET-OMat-S v1.0.0 (with D3) and a third one relaxed 370 random, grown and altered starts, and any that split or came within 4.3 Å of its periodic image was dropped. r²SCAN+rVV10 at 450 eV on a 1×1 k-mesh shifted off Γ began to relax 20 of their low structures, and went on with 9, of which 5 had the full settings. A potential also chose some of the relaxations' steps, but every structure here ends on DFT's own forces (at most 0.06 eV/Å, or 0.08 in the other relaxed methods). In PBEsol the lone adatom is a lower one, at another site or spin than the one that is printed, from a separate search for its diffusion in the same cell. The clusters had no such search, so that is left out of the agreement on the binding's sign.", "definitions": "A cluster is heaped if an atom sits on top of others, or stands over 1.2 Å above one and clearly further from the slab, so an upright one counts. Any other is called flat, and can be tilted, puckered or even three-dimensional. Either may be a saddle. One under which a bond of the slab has parted counts apart, as reacted. Reactions, alloying and defects weren't searched for. But for their difference, the energies are of the lower of flat and heaped, and a positive binding is a gain.", "known_errors": "This method missed our own marks against measurements. In r²SCAN+rVV10, dimers' binding on metals had a median error of 47% (0.09 eV; always guessing the measured median gives 34%), too strong in 6 of 14, with the right sign in 10 of 11 changes over 0.1 eV. Lone atoms' binding, nearly all on metals, had a median error of 26% (0.53 eV; always guessing the measured median gives 15%), too strong in 21 of 26, with the right sign in 48 of 62 changes over 0.1 eV. Whether the flat cluster of six is the lower gave the observed wetting in 50 of 59 pairs, and wrongly said 'wets' in 9 and 'does not wet' in 0, while guessing that metals alone are wetted gets 50. No nitride, silica or passivated face was among these. A search of twice the effort from another seed, on 25 random pairs of this sort, ended over 0.1 eV lower for 8 of 129 structures and as much higher for 1 (by at most 1.2 eV, or 11% of that one's binding against free atoms). It found 6 forms that the first hadn't, and missed 3. With a denser mesh (and a metal one layer thicker) or a wider sheet, the binding per atom of 12 clusters of four against free atoms moved by at most 0.09 eV (2%). Heaped less flat moved by at most 0.11 eV (10% of its mean size), but for one case whose new search missed the lowest heap, by 2.0 eV.", "doubts": ["Some of these results are doubtful; see the notes after them."], "energies_eV": {"heaped less flat, for the whole cluster (positive if flat is lower)": {"r²SCAN+rVV10": -0.25, "rev-vdW-DF2": -0.39}, "binding per atom, against lone adatoms": {"r²SCAN+rVV10": 1.27, "PBEsol": 1.21, "rev-vdW-DF2": 1.34}, "binding of the last atom, against a lone adatom": {"r²SCAN+rVV10": 2.24, "PBEsol": 2.02, "rev-vdW-DF2": 2.26}, "binding per atom, against free atoms": {"r²SCAN+rVV10": 2.07, "PBEsol": 2.32, "rev-vdW-DF2": 2.13}}, "agreement_on_the_sign": {"heaped less flat, for the whole cluster (positive if flat is lower)": "all 2 methods agree", "binding per atom, against lone adatoms": "all 2 methods agree"}, "changes_of_form": ["In PBEsol the flat cluster became heaped."], "reacted_over_the_lowest_intact_in_r²SCAN+rVV10_eV": -1.02, "structures_in_r²SCAN+rVV10": {"surface_cell_ang": [[11.53, 0.0], [-5.77, 9.99]], "flat": {"shape": "planar", "raised_atoms": 0, "distances_between_neighbours_ang": [2.83, 2.83, 2.85], "each_atom's_nearest_in_the_slab_ang": ["H 3.84", "H 3.20, H 3.27", "H 3.15, H 3.33"], "heights_over_the_clean_slab's_highest_atom_but_H_ang": [4.78, 4.01, 4.02], "largest_move_of_a_slab_atom_but_H_ang": 0.02, "bader_charge_e": 0.07, "atoms'_Hirshfeld_moments_muB": [0.7, 0.6, 0.6], "moment_of_the_cell_muB": 2.0, "highest_filled_and_lowest_empty_level_on_the_mesh_from_the_vacuum_eV": [-4.97, -4.06], "binding_within_the_cluster_lifted_off_and_frozen_eV": 5.64, "binding_of_that_frozen_cluster_to_the_slab_eV": 0.31, "distance_to_its_periodic_image_ang": 8.7, "atoms_from_its_middle_ang": ["Sn -1.36 0.73 0.51", "Sn 0.01 -1.62 -0.26", "Sn 1.35 0.89 -0.25"], "nearest_slab_atoms_ang": ["H 0.06 2.23 -2.79", "H -1.89 -1.16 -2.79", "H 2.03 -1.16 -2.79"]}, "heaped": {"shape": "planar", "raised_atoms": 1, "distances_between_neighbours_ang": [2.73, 2.73, 3.19], "each_atom's_nearest_in_the_slab_ang": ["H 2.21", "H 3.74", "H 2.21"], "heights_over_the_clean_slab's_highest_atom_but_H_ang": [3.12, 5.29, 3.05], "largest_move_of_a_slab_atom_but_H_ang": 0.05, "bader_charge_e": 0.18, "atoms'_Hirshfeld_moments_muB": [0.0, 0.0, 0.0], "moment_of_the_cell_muB": 0.0, "highest_filled_and_lowest_empty_level_on_the_mesh_from_the_vacuum_eV": [-4.98, -3.89], "binding_within_the_cluster_lifted_off_and_frozen_eV": 5.51, "binding_of_that_frozen_cluster_to_the_slab_eV": 0.69, "distance_to_its_periodic_image_ang": 8.9, "atoms_from_its_middle_ang": ["Sn -0.02 -1.61 -0.70", "Sn 0.07 0.03 1.47", "Sn -0.04 1.58 -0.77"], "nearest_slab_atoms_ang": ["H -0.12 -0.05 -2.26", "H 1.97 3.27 -2.33", "H -2.14 3.26 -2.33", "H 1.90 -3.55 -2.33", "H -2.06 -3.54 -2.33"]}, "reacted": {"shape": "planar", "distances_between_neighbours_ang": [3.08, 3.09, 3.12], "each_atom's_nearest_in_the_slab_ang": ["H 1.86, Si 2.68", "H 1.89, Si 2.68", "H 2.03, H 2.04, H 2.09"], "heights_over_the_clean_slab's_highest_atom_but_H_ang": [2.71, 2.72, 3.24], "slab_bonds_parted": {"H–Si": 2}, "largest_move_of_a_slab_atom_but_H_ang": 0.17, "atoms'_Hirshfeld_moments_muB": [0.0, 0.0, 0.0], "moment_of_the_cell_muB": 0.0, "highest_filled_and_lowest_empty_level_on_the_mesh_from_the_vacuum_eV": [-4.77, -3.61], "distance_to_its_periodic_image_ang": 8.4, "atoms_from_its_middle_ang": ["Sn -1.57 -0.85 -0.18", "Sn 0.06 1.77 -0.17", "Sn 1.51 -0.92 0.35"], "nearest_slab_atoms_ang": ["H -0.22 -2.09 0.16", "H 1.81 1.06 -0.05", "H 2.25 -1.38 -1.49", "Si 0.36 1.92 -2.83", "Si -1.51 -1.34 -2.82"]}}, "lone_adatom": {"binding_against_the_free_atom_eV": {"r²SCAN+rVV10": 0.8, "PBEsol": 1.11, "rev-vdW-DF2": 0.79}, "in_r²SCAN+rVV10": {"each_atom's_nearest_in_the_slab_ang": ["H 2.00"], "heights_over_the_clean_slab's_highest_atom_but_H_ang": [2.61], "largest_move_of_a_slab_atom_but_H_ang": 0.07, "bader_charge_e": 0.21, "atoms'_Hirshfeld_moments_muB": [1.3], "moment_of_the_cell_muB": 2.0, "highest_filled_and_lowest_empty_level_on_the_mesh_from_the_vacuum_eV": [-4.42, -3.67]}}, "free_atom's_unpaired_electrons": {"r²SCAN+rVV10": 2.0, "PBEsol": 2.0, "rev-vdW-DF2": 2.0, "HSE06+D3(BJ)": 2.0}, "clean_slab_in_r²SCAN+rVV10": {"band_edges_from_the_vacuum_on_a_3x3_mesh_through_Gamma_eV": [-4.92, -3.63]}, "other_runs": "Those of the lone adatom, the clean slab and the other references are in this pair's record of two atoms, and each smaller cluster's in its own.", "notes_on_the_results": {"doubts": ["The lone adatom is only metastable. A separate search found one that stretches or opens a bond of the surface, and is more strongly bound by 0.67 eV in PBEsol (38% of its binding), 0.83 eV in rev-vdW-DF2 (51% of its binding) and 0.75 eV in r²SCAN+rVV10 (48% of its binding).", "With 2 and 3 Sn a reacted structure lies lower in r²SCAN+rVV10, so the intact ones that the energies use are only metastable.", "The program questioned the state or energy of the free atom in PBEsol (fractionally_occupied_shell) and the free atom in rev-vdW-DF2 (fractionally_occupied_shell)."]}, "run_times": ["relaxations with a learned potential, and not DFT, 4 runs (75 atoms): 1 to 14 s each on one shared H100.", "search for a cluster's structures on the learned potential PET-MAD-S v1.6.0 (75 atoms): 419 s on 8 vCPUs (AMD EPYC).", "search for a cluster's structures on the learned potential PET-OMat-S v1.0.0 (75 atoms): 342 s on 8 vCPUs (AMD EPYC).", "r²SCAN+rVV10 points of a first look at a cluster, in the DFT code, 8 runs (75 atoms): 52 to 95 s each on 8 vCPUs (AMD EPYC, AMD EPYC 9755, Intel Xeon).", "r²SCAN+rVV10 points of a first look at a cluster (first steps chosen on PET-MAD-S v1.6.0, corrected to them), in the DFT code, 6 runs (75 atoms): 105 to 352 s each on 8 vCPUs (AMD EPYC, AMD EPYC 9755, Intel Xeon).", "r²SCAN+rVV10 points of a first look at a cluster (first steps chosen on PET-OMat-S v1.0.0, corrected to them), in the DFT code, 6 runs (75 atoms): 113 to 459 s each on 8 vCPUs (AMD EPYC 9755, Intel Xeon).", "r²SCAN+rVV10 points that relax a cluster (first steps chosen on PET-OMat-S v1.0.0, corrected to them), in the DFT code, 4 runs (75 atoms): 68 to 315 s each on 8 vCPUs (AMD EPYC, AMD EPYC 9755, Intel Xeon).", "r²SCAN+rVV10 points that relax a cluster, in the DFT code, 2 runs (75 atoms): 17 to 25 s each on 8 vCPUs (AMD EPYC, Intel Xeon).", "r²SCAN+rVV10 points that relax a cluster, with the search for lower states, in the DFT code, 4 runs (75 atoms): 192 to 620 s each on 16 vCPUs (AMD EPYC, AMD EPYC 9755, Intel Xeon).", "r²SCAN+rVV10 points that relax a cluster, with the search for lower states (first steps chosen on PET-OMat-S v1.0.0, corrected to them), in the DFT code (75 atoms): 108 s on 16 vCPUs (AMD EPYC).", "PBEsol points that relax a cluster, with the search for lower states, in the DFT code, 2 runs (75 atoms): 85 to 367 s each on 16 vCPUs (AMD EPYC, Intel Xeon).", "rev-vdW-DF2 points that relax a cluster, with the search for lower states, in the DFT code, 2 runs (75 atoms): 79 to 481 s each on 16 vCPUs (AMD EPYC, Intel Xeon).", "r²SCAN+rVV10 single points of a cluster lifted off its slab, with the search for lower states, in the DFT code, 2 runs (3 atoms): 82 to 266 s each on 8 vCPUs (AMD EPYC 9755)."]}